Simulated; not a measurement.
{"formula": "Sr2GeTe2S2", "space_group": "P2_1/m", "property": "Bader charges", "method": {"name": "r²SCAN+rVV10, with Bader's analysis of the density", "program": "our DFT code", "known_error": "In our tests on over 100 crystals, our DFT code's and VASP's mean charges of an element differed by 0.01 e in the median, and by about 0.3 e at most, in perchlorates, where our DFT code's match a calculation with all the electrons."}, "notes": ["A Bader charge is not an oxidation state: in a salt it's usually smaller, and in an alloy it also counts how the atoms share the space.", "Our own script averages the atoms' charges, and gives any maximum of the density on a bond between two like atoms of a non-metal or metalloid to those atoms.", "The values leave out spin–orbit coupling.", "The remaining notes are on the crystal's structure and ground state.", "Without spin–orbit coupling, a narrow gap in r²SCAN+rVV10 of a compound of Sb, Te, Hg or Tl can be too wide as well as too narrow."], "structure": {"cell": {"a": 7.213, "b": 6.843, "c": 8.517, "beta": 106.97}, "sites": [["Sr", "2e", 0.2187, 0.25, 0.0581], ["Sr", "2e", 0.19, 0.25, 0.5451], ["Ge", "2e", 0.7713, 0.25, 0.1885], ["Te", "2e", 0.6071, 0.25, 0.417], ["Te", "2e", 0.5932, 0.25, 0.882], ["S", "4f", 0.0176, 0.5025, 0.7599]], "relaxed_in": "r²SCAN+rVV10", "starting_structure": "a guess, made by putting other elements into a known structure and scaling its cell"}, "values": {"mean_charges_e": {"Sr": 1.54, "Ge": 0.88, "Te": -0.82, "S": -1.16}, "mean_basin_volumes_Å3": {"Sr": 19.7, "Ge": 15.5, "Te": 43.8, "S": 29.2}}, "ground_state": {"method": "r²SCAN+rVV10", "program": "our DFT code", "energy_above_hull_meV_per_atom": 17, "magnetic_order": "none"}, "run_times": {"this_property": ["Our DFT code, r²SCAN+rVV10 single point with Bader charges (14 atoms, 96 k-points): 16 s on 16 vCPUs (AMD EPYC)."]}}